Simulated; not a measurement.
{"material": "P4₂/mnm SnO₂(110) on 4H SiC(10-10)", "family": "junctions of semiconductors and insulators", "design": {"substrate": "SiC 4H", "film": "SnO2", "fit": 1}, "method": "One abrupt interface between two stoichiometric slabs in vacuum, at 0 K, with the film strained to the substrate. Indices are on the axes of each space group's standard setting. Each crystal was relaxed beforehand in r²SCAN+rVV10 in VASP. The learned potential PET-MAD ranked its faces and endings, and with D3 chose the arrangement, and but for magnetic metals and some other magnets set the film's thinning and inner displacements and each slab's far face, which DFT holds as they are. r²SCAN+rVV10 in our DFT code (PAW, 480 eV, dipole correction) relaxed up to 6 Å on each side of the interface, and the same atoms of each slab alone, for up to three pairs of endings. The values are those of the pair with the highest work of separation less the cost of its two cuts, which is the potential's less what the bare slabs gain in DFT. Band edges are those of the unstrained bulk crystals in HSE06, plus any spin–orbit shift from r²SCAN in VASP, lined up by the atoms' potentials in each slab's middle, and followed to the interface along any field there.", "check_against_measurements": {"summary": "The valence offsets were compared with published measurements on 103 pairs, whatever face was measured, and the conduction offsets on 40, many of them derived from measured gaps. They were 0.91 and 0.93 eV off (root mean square). Half of the valence offsets were within 0.38 eV, but 19 missed by over 1 eV, and the worst by 3.9 eV. Sorted afterwards, those with a face that is said to be made neutral by a partly filled plane, or with a warning of a field, did no better than predicting no change, and those with a gap of over 6 eV were about 1.2 eV off. The work and the dipole are unchecked. About a fifth of the library was added after this comparison: most of its magnets, ordered alloys and semimetals, every crystal of over 24 atoms, and those with Pr, Nd or a noble gas.", "properties": {"valence offset": {"bar": "missed, with a mean error in a change of 0.92 eV, against a bar of 0.35 and 1.76 for predicting no change", "least_change_taken_as_resolved": "0.95 eV"}, "conduction offset": {"bar": "missed, with a mean error in a change of 0.70 eV, against a bar of 0.35 and 1.42 for predicting no change", "least_change_taken_as_resolved": "0.95 eV"}}}, "warnings": ["Nothing tests how far the two crystals would react in time, or whether this interface could be grown. Other faces, endings or oxygen contents can give very different values."], "caution": "Some of these results are doubtful; see the notes after them.", "substrate": {"formula": "SiC", "space_group": "P6_3mc (4H)", "lattice_lengths_A": [3.074, 3.074, 10.063], "face": "(10-10)", "cells_in_the_ending": 1, "outer_planes_before_relaxing": "SiC, Si₂C₂ at 0.9 Å, SiC at 1.8 Å, SiC at 2.7 Å", "on_the_relaxed_bare_face": "each element's outermost atom lies at a depth of 0.0 Å for C and 0.1 Å for Si", "hse06_gap_eV": 3.14, "r2scan_rvv10_gap_without_spin_orbit_coupling_eV": 2.57, "spin_orbit_coupling_included": false, "bare_ionisation_energy_eV": 6.39, "bare_electron_affinity_eV": 3.25}, "film": {"formula": "SnO2", "space_group": "P4_2/mnm", "lattice_lengths_A": [4.752, 4.752, 3.205], "face": "(110)", "cells_in_the_ending": 1, "outer_planes_before_relaxing": "O, Sn₂O₂ at 1.3 Å, O at 2.6 Å", "on_the_relaxed_bare_face": "each element's outermost atom lies at a depth of 0.0 Å for O and 1.2 Å for Sn", "note": "The lattice lengths are the unstrained crystal's, and the bare levels the strained film's.", "hse06_gap_eV": 2.85, "r2scan_rvv10_gap_without_spin_orbit_coupling_eV": 1.75, "spin_orbit_coupling_included": true, "bare_ionisation_energy_eV": 9.38, "bare_electron_affinity_eV": 6.53}, "fit": "3 cells of SnO₂(110) on 2 of SiC(10-10), with [001] along [1-210], in 61.9 Å² and 220 atoms; the film is strained by −0.2% and −4.1% in the plane and +1.7% along its normal", "values": {"valence_offset_eV": -2.14, "conduction_offset_eV": -2.42, "work_of_separation_J_per_m2": 2.11, "shortest_distance_across_A": 1.49, "interface_dipole_eV": 0.86, "alignment": "staggered (type II), with the lower conduction edge in SnO₂ and the higher valence edge in SiC"}, "standard_errors": {}, "definitions": {"valence_offset_eV": "The film's valence edge less the substrate's.", "conduction_offset_eV": "The film's conduction edge less the substrate's.", "work_of_separation_J_per_m2": "The energy to part the interface into two relaxed slabs, with the film still strained.", "shortest_distance_across_A": "The shortest distance between an atom of the substrate and one of the film.", "interface_dipole_eV": "How far joining raises the film's levels against the substrate's, from where a common vacuum level puts them."}, "search": ["the learned potential PET-MAD, with D3's dispersion, relaxed 32 placings, and has a work of separation of 2.29 J/m² for this one", "SiC ends, before relaxing and in one cell of its face, in SiC, Si₂C₂ at 0.9 Å, SiC at 1.8 Å, SiC at 2.7 Å", "SnO₂ ends, before relaxing and in one cell of its face, in O, Sn₂O₂ at 1.3 Å, O at 2.6 Å"], "other_endings": [], "bonding": "shortest distance across 1.49 Å (O–C, the film's atom first); contacts within 1.17 times their covalent radii and 0.7 Å of both atoms' shortest: O–C 1.6 per nm² at 1.49 Å, O–Si 3.2 per nm² at 1.64–1.66 Å, Sn–C 1.6 per nm² at 2.32 Å, Sn–Si 1.6 per nm² at 2.62 Å", "structure": {"cell_A": [[3.074, 0.0, 0.0], [0.0, 20.126, 0.0], [0.0, 0.0, 51.84]], "symbols": "Si C Si Si C C Si C Si C Si Si C C Si C Si C Si Si C C Si C Si C Si Si C C Si C Si C Si Si C C Si C Si C Si Si C C Si C Si C Si Si C C Si C Si C Si Si C C Si C Si C Si Si C C Si C Si C Si Si C C Si C Si C Si Si C C Si C Si C Si Si C C Si C Si C Si Si C C Si C Si C Si Si C C Si C O Sn Sn O O O O Sn Sn O O O O Sn Sn O O O O Sn Sn O O O O Sn Sn O O O O Sn Sn O O O O Sn Sn O O O O Sn Sn O O O O Sn Sn O O O O Sn Sn O O O O Sn Sn O O O O Sn Sn O O O O Sn Sn O O O O Sn Sn O O O O Sn Sn O O O O Sn Sn O O O O Sn Sn O O O O Sn Sn O O O", "substrate_atoms": 112, "positions_from_the_learned_potential_A": [[1.54, 2.4, 6.7], [1.54, 0.69, 6.63], [3.07, 20.05, 7.24], [3.07, 5.07, 7.55], [3.07, 8.19, 7.48], [3.07, 3.26, 7.25], [1.54, 7.62, 8.21], [1.54, 5.69, 8.29], [0.0, 2.47, 9.2], [3.07, 0.63, 9.16], [1.54, 0.0, 10.03], [1.54, 5.05, 10.09], [1.54, 8.18, 10.07], [1.54, 3.17, 10.02], [3.07, 7.58, 10.93], [3.07, 5.66, 10.94], [1.54, 2.52, 11.83], [1.54, 0.62, 11.83], [3.07, 0.0, 12.71], [3.07, 5.03, 12.71], [3.07, 8.18, 12.71], [3.07, 3.15, 12.71], [1.54, 7.55, 13.6], [1.54, 5.66, 13.6], [0.0, 2.52, 14.49], [0.0, 0.62, 14.49], [1.54, 0.0, 15.37], [1.54, 5.03, 15.37], [1.54, 8.18, 15.37], [1.54, 3.15, 15.37], [3.07, 7.55, 16.26], [3.07, 5.66, 16.26], [1.54, 2.52, 17.15], [1.54, 0.62, 17.15], [3.07, 0.0, 18.04], [3.07, 5.03, 18.04], [3.07, 8.18, 18.04], [3.07, 3.15, 18.04], [1.54, 7.55, 18.92], [1.54, 5.66, 18.92], [3.07, 2.56, 19.83], [3.07, 0.64, 19.82], [1.54, 0.0, 20.65], [1.54, 5.05, 20.71], [1.54, 8.19, 20.71], [1.53, 3.15, 20.71], [0.0, 7.58, 21.61], [3.07, 5.69, 21.59], [1.53, 2.58, 22.58], [1.53, 0.62, 22.52], [3.07, 19.99, 23.1], [3.07, 4.95, 23.34], [0.0, 8.27, 23.4], [3.07, 3.14, 23.31], [1.54, 7.6, 24.25], [1.53, 5.66, 24.2], [1.54, 12.46, 6.7], [1.54, 10.76, 6.63], [3.07, 9.98, 7.24], [3.07, 15.13, 7.55], [3.07, 18.26, 7.48], [3.07, 13.32, 7.25], [1.54, 17.68, 8.21], [1.54, 15.75, 8.29], [0.0, 12.53, 9.2], [3.07, 10.69, 9.16], [1.54, 10.06, 10.03], [1.54, 15.11, 10.09], [1.54, 18.24, 10.07], [1.54, 13.23, 10.02], [3.07, 17.64, 10.93], [3.07, 15.73, 10.94], [1.54, 12.58, 11.83], [1.54, 10.69, 11.83], [3.07, 10.06, 12.71], [3.07, 15.1, 12.71], [3.07, 18.24, 12.71], [3.07, 13.21, 12.71], [1.54, 17.61, 13.6], [1.54, 15.72, 13.6], [0.0, 12.58, 14.49], [0.0, 10.69, 14.49], [1.54, 10.06, 15.37], [1.54, 15.1, 15.37], [1.54, 18.24, 15.37], [1.54, 13.21, 15.37], [3.07, 17.61, 16.26], [3.07, 15.72, 16.26], [1.54, 12.58, 17.15], [1.54, 10.69, 17.15], [3.07, 10.06, 18.04], [3.07, 15.1, 18.04], [3.07, 18.24, 18.04], [3.07, 13.21, 18.04], [1.54, 17.61, 18.92], [1.54, 15.72, 18.92], [0.0, 12.58, 19.81], [0.01, 10.69, 19.8], [1.54, 10.08, 20.7], [1.54, 15.07, 20.71], [1.54, 18.25, 20.69], [1.54, 13.2, 20.66], [3.07, 17.56, 21.51], [0.0, 15.72, 21.6], [1.54, 12.59, 22.49], [1.55, 10.7, 22.46], [0.02, 10.18, 23.38], [3.07, 15.02, 23.44], [3.07, 18.19, 23.33], [0.0, 13.27, 23.15], [1.53, 17.48, 24.13], [1.53, 15.66, 24.32], [1.52, 8.2, 45.21], [1.52, 11.54, 43.71], [3.06, 8.19, 44.0], [3.06, 12.8, 44.01], [3.06, 10.29, 43.98], [1.52, 8.18, 42.53], [1.52, 11.55, 41.71], [1.52, 14.9, 40.46], [3.06, 11.55, 40.36], [3.06, 9.52, 40.42], [3.06, 13.58, 40.4], [1.52, 11.55, 39.07], [1.52, 14.91, 38.34], [1.52, 11.55, 37.0], [3.06, 14.91, 37.0], [3.06, 12.86, 37.0], [3.06, 10.24, 36.99], [1.52, 14.9, 35.65], [1.52, 11.55, 34.92], [1.52, 14.9, 33.58], [3.06, 11.55, 33.58], [3.06, 9.51, 33.58], [3.06, 13.6, 33.58], [1.52, 11.55, 32.24], [1.52, 14.91, 31.5], [1.52, 11.55, 30.19], [3.06, 14.9, 30.11], [3.06, 12.86, 30.09], [3.06, 10.26, 30.07], [1.52, 14.86, 28.72], [1.51, 11.74, 27.93], [1.52, 14.99, 26.56], [3.05, 11.53, 26.71], [3.05, 9.53, 27.03], [3.06, 13.59, 26.41], [0.09, 10.95, 24.83], [1.52, 1.49, 45.21], [1.52, 4.83, 43.71], [3.06, 1.48, 44.0], [3.06, 6.09, 44.01], [3.06, 3.58, 43.98], [1.52, 1.47, 42.53], [1.52, 4.85, 41.71], [1.52, 8.19, 40.46], [3.06, 4.84, 40.36], [3.06, 2.81, 40.42], [3.06, 6.87, 40.4], [1.52, 4.84, 39.07], [1.52, 8.2, 38.34], [1.52, 4.84, 37.0], [3.06, 8.2, 37.0], [3.06, 6.15, 37.0], [3.06, 3.53, 36.99], [1.52, 8.2, 35.65], [1.52, 4.84, 34.92], [1.52, 8.2, 33.58], [3.06, 4.84, 33.58], [3.06, 2.8, 33.58], [3.06, 6.89, 33.58], [1.52, 4.84, 32.24], [1.52, 8.2, 31.5], [1.52, 4.82, 30.22], [3.06, 8.19, 30.17], [3.06, 6.12, 30.11], [3.06, 3.5, 30.19], [1.52, 8.21, 28.87], [1.53, 4.56, 28.14], [1.51, 8.18, 26.81], [3.06, 4.88, 26.9], [3.07, 2.82, 26.54], [3.06, 6.83, 27.12], [1.53, 5.0, 25.53], [1.52, 14.91, 45.21], [1.52, 18.25, 43.71], [3.06, 14.9, 44.0], [3.06, 19.5, 44.01], [3.06, 16.99, 43.98], [1.52, 14.89, 42.53], [1.52, 18.26, 41.71], [1.52, 1.48, 40.46], [3.06, 18.26, 40.36], [3.06, 16.23, 40.42], [3.06, 0.16, 40.4], [1.52, 18.26, 39.07], [1.52, 1.49, 38.34], [1.52, 18.26, 37.0], [3.06, 1.49, 37.0], [3.06, 19.57, 37.0], [3.06, 16.95, 36.99], [1.52, 1.49, 35.65], [1.52, 18.26, 34.92], [1.52, 1.49, 33.58], [3.06, 18.26, 33.58], [3.06, 16.22, 33.58], [3.06, 0.18, 33.58], [1.52, 18.26, 32.24], [1.52, 1.49, 31.5], [1.52, 18.27, 30.25], [3.06, 1.48, 30.21], [3.06, 19.59, 30.21], [3.06, 16.97, 30.04], [1.52, 1.44, 28.8], [1.53, 18.58, 28.18], [1.53, 1.56, 26.82], [3.07, 18.33, 26.95], [3.06, 16.32, 26.92], [3.07, 0.26, 26.39], [1.53, 18.29, 25.58]], "relaxed_positions_A": [[1.54, 2.4, 6.7], [1.54, 0.69, 6.63], [3.07, 20.05, 7.24], [3.07, 5.07, 7.55], [3.07, 8.19, 7.48], [3.07, 3.26, 7.25], [1.54, 7.62, 8.21], [1.54, 5.69, 8.29], [0.0, 2.47, 9.2], [3.07, 0.63, 9.16], [1.54, 0.0, 10.03], [1.54, 5.05, 10.09], [1.54, 8.18, 10.07], [1.54, 3.17, 10.02], [3.07, 7.58, 10.93], [3.07, 5.66, 10.94], [1.54, 2.52, 11.83], [1.54, 0.62, 11.83], [3.07, 0.0, 12.71], [3.07, 5.03, 12.71], [3.07, 8.18, 12.71], [3.07, 3.15, 12.71], [1.54, 7.55, 13.6], [1.54, 5.66, 13.6], [0.0, 2.52, 14.49], [0.0, 0.62, 14.49], [1.54, 0.0, 15.37], [1.54, 5.03, 15.37], [1.54, 8.18, 15.37], [1.54, 3.15, 15.37], [3.07, 7.55, 16.26], [3.07, 5.66, 16.26], [1.54, 2.52, 17.15], [1.54, 0.62, 17.15], [3.07, 0.0, 18.04], [3.07, 5.03, 18.04], [3.07, 8.18, 18.04], [3.07, 3.15, 18.04], [1.54, 7.55, 18.92], [1.54, 5.66, 18.92], [3.07, 2.55, 19.83], [3.07, 0.64, 19.82], [1.53, -0.01, 20.65], [1.54, 5.04, 20.71], [1.54, 8.18, 20.71], [1.54, 3.15, 20.71], [0.0, 7.58, 21.61], [3.07, 5.68, 21.6], [1.54, 2.55, 22.54], [1.53, 0.62, 22.48], [3.07, 20.06, 23.17], [3.07, 4.96, 23.35], [0.0, 8.25, 23.4], [3.07, 3.12, 23.31], [1.54, 7.59, 24.27], [1.53, 5.65, 24.24], [1.54, 12.46, 6.7], [1.54, 10.76, 6.63], [3.07, 9.98, 7.24], [3.07, 15.13, 7.55], [3.07, 18.26, 7.48], [3.07, 13.32, 7.25], [1.54, 17.68, 8.21], [1.54, 15.75, 8.29], [0.0, 12.53, 9.2], [3.07, 10.69, 9.16], [1.54, 10.06, 10.03], [1.54, 15.11, 10.09], [1.54, 18.24, 10.07], [1.54, 13.23, 10.02], [3.07, 17.64, 10.93], [3.07, 15.73, 10.94], [1.54, 12.58, 11.83], [1.54, 10.69, 11.83], [3.07, 10.06, 12.71], [3.07, 15.1, 12.71], [3.07, 18.24, 12.71], [3.07, 13.21, 12.71], [1.54, 17.61, 13.6], [1.54, 15.72, 13.6], [0.0, 12.58, 14.49], [0.0, 10.69, 14.49], [1.54, 10.06, 15.37], [1.54, 15.1, 15.37], [1.54, 18.24, 15.37], [1.54, 13.21, 15.37], [3.07, 17.61, 16.26], [3.07, 15.72, 16.26], [1.54, 12.58, 17.15], [1.54, 10.69, 17.15], [3.07, 10.06, 18.04], [3.07, 15.1, 18.04], [3.07, 18.24, 18.04], [3.07, 13.21, 18.04], [1.54, 17.61, 18.92], [1.54, 15.72, 18.92], [0.0, 12.58, 19.82], [0.01, 10.69, 19.81], [1.54, 10.07, 20.71], [1.54, 15.07, 20.72], [1.53, 18.24, 20.69], [1.54, 13.21, 20.68], [3.07, 17.58, 21.54], [-0.0, 15.72, 21.62], [1.54, 12.58, 22.51], [1.55, 10.69, 22.48], [0.02, 10.16, 23.4], [3.07, 15.02, 23.45], [3.07, 18.21, 23.34], [0.0, 13.25, 23.21], [1.53, 17.5, 24.15], [1.53, 15.67, 24.33], [1.51, 8.17, 45.27], [1.51, 11.51, 43.77], [3.05, 8.16, 44.06], [3.05, 12.76, 44.07], [3.05, 10.25, 44.05], [1.51, 8.15, 42.59], [1.51, 11.52, 41.78], [1.51, 14.87, 40.53], [3.05, 11.52, 40.43], [3.05, 9.49, 40.48], [3.05, 13.55, 40.47], [1.51, 11.52, 39.14], [1.51, 14.88, 38.4], [1.51, 11.52, 37.06], [3.05, 14.87, 37.06], [3.05, 12.83, 37.06], [3.05, 10.21, 37.06], [1.51, 14.87, 35.72], [1.51, 11.52, 34.99], [1.51, 14.87, 33.64], [3.05, 11.52, 33.64], [3.05, 9.48, 33.64], [3.05, 13.56, 33.64], [1.51, 11.52, 32.3], [1.51, 14.88, 31.57], [1.51, 11.53, 30.22], [3.05, 14.87, 30.15], [3.05, 12.83, 30.19], [3.05, 10.23, 30.16], [1.52, 14.83, 28.79], [1.5, 11.73, 28.0], [1.52, 14.97, 26.54], [3.04, 11.51, 26.74], [3.04, 9.53, 27.16], [3.05, 13.58, 26.45], [0.11, 10.86, 24.88], [1.51, 1.46, 45.27], [1.51, 4.8, 43.77], [3.05, 1.45, 44.06], [3.05, 6.06, 44.07], [3.05, 3.55, 44.05], [1.51, 1.44, 42.59], [1.51, 4.81, 41.78], [1.51, 8.16, 40.53], [3.05, 4.81, 40.43], [3.05, 2.78, 40.48], [3.05, 6.84, 40.47], [1.51, 4.81, 39.14], [1.51, 8.17, 38.4], [1.51, 4.81, 37.06], [3.05, 8.17, 37.06], [3.05, 6.12, 37.06], [3.05, 3.5, 37.06], [1.51, 8.17, 35.72], [1.51, 4.81, 34.99], [1.51, 8.17, 33.64], [3.05, 4.81, 33.64], [3.05, 2.77, 33.64], [3.05, 6.86, 33.64], [1.51, 4.81, 32.3], [1.51, 8.17, 31.57], [1.51, 4.8, 30.27], [3.05, 8.16, 30.22], [3.05, 6.1, 30.22], [3.05, 3.47, 30.26], [1.51, 8.15, 28.93], [1.52, 4.59, 28.21], [1.51, 8.19, 26.82], [3.06, 4.87, 26.94], [3.06, 2.82, 26.65], [3.05, 6.83, 27.13], [1.52, 4.98, 25.57], [1.51, 14.88, 45.27], [1.51, 18.22, 43.77], [3.05, 14.87, 44.06], [3.05, 19.47, 44.07], [3.05, 16.96, 44.05], [1.51, 14.86, 42.59], [1.51, 18.23, 41.78], [1.51, 1.45, 40.53], [3.05, 18.23, 40.43], [3.05, 16.2, 40.48], [3.05, 0.13, 40.47], [1.51, 18.23, 39.14], [1.51, 1.46, 38.4], [1.51, 18.23, 37.06], [3.05, 1.46, 37.06], [3.05, 19.54, 37.06], [3.05, 16.92, 37.06], [1.51, 1.46, 35.72], [1.51, 18.23, 34.99], [1.51, 1.46, 33.64], [3.05, 18.23, 33.64], [3.05, 16.18, 33.64], [3.05, 0.15, 33.64], [1.51, 18.23, 32.3], [1.51, 1.46, 31.57], [1.52, 18.24, 30.3], [3.05, 1.46, 30.26], [3.05, 19.56, 30.29], [3.05, 16.93, 30.16], [1.52, 1.44, 28.87], [1.52, 18.48, 28.25], [1.52, 1.53, 26.85], [3.06, 18.29, 27.0], [3.06, 16.28, 26.97], [3.06, 0.2, 26.55], [1.52, 18.26, 25.63]], "largest_force_eV_per_A": 0.148}, "notes_on_the_results": {"warnings": ["Alone, the slab of SiC has states deep in its gap, as a face that isn't fully reconstructed does. Its bare levels, the dipole and the work may therefore be far from a real surface's, and so may the line-up where the crystals hardly bond.", "The joined cell has next to no gap in r²SCAN, so the offsets depend on how the states there are filled.", "The joined cell has rearranged, moving an atom of O in SnO₂ by 1.7 Å, and another search could end elsewhere.", "The crystals have begun to react or mix, and the values include that. These atoms have lost at least half of their shortest bonds to their own crystal, and are bonded to the other: 1 O of SnO₂ (from Sn to Si)."]}, "run_times": ["structure search with the learned potential PET-MAD and D3 (220 atoms): 648 s on 16 vCPUs (AMD EPYC).", "r²SCAN+rVV10 potentials and edges of a bulk crystal in our DFT code, 2 runs (6 to 8 atoms): 6 to 9 s each on 16 vCPUs (AMD EPYC, Intel Xeon).", "HSE06 band edges of a bulk crystal in our DFT code, 2 runs (6 to 8 atoms): 5 to 6 s each on 16 vCPUs (AMD EPYC).", "r²SCAN+rVV10 relaxation of a slab in our DFT code, 3 runs (108 to 220 atoms): 135 to 2,204 s each on 16 vCPUs (AMD EPYC).", "r²SCAN+rVV10 single point of a slab in our DFT code, 3 runs (108 to 220 atoms): 48 to 283 s each on 16 vCPUs (AMD EPYC)."]}